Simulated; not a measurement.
{"formula": "SrIn2As2O7", "space_group": "R32", "property": "effective masses", "method": {"name": "r²SCAN without spin–orbit coupling or phonons, as the bare bands' conductivity masses, averaged over each edge's carriers at 300 K", "program": "The DFT code and BoltzTraP2 26.3.1", "known_error": "We have no test on bands as narrow as its holes', whose masses depend strongly on the functional, and whose real carriers often hop as small polarons, while in our tests the electrons' masses of 12 semiconductors were 8% off HSE06's."}, "notes": ["A carrier's mass is the harmonic mean over directions.", "The distance to the next band is the least at one k-point, among the states within 0.1 eV of the edge.", "Coordinates of k are in the reciprocal axes of the conventional cell.", "The remaining notes are on the crystal's structure and ground state.", "The gap in r²SCAN is typically 20 to 30% too narrow, by our tests."], "caution": "Some of these results are doubtful; see the notes after them.", "values": {"electron_mass_mₑ": 1.2, "electron_masses_by_direction_mₑ": {"in the ab plane": 1.3, "along c": 0.99}, "electron_density_of_states_mass_mₑ": 1.1, "effective_density_of_conduction_states_at_300_K_per_cm3": 2.9e+19, "conduction_bottom_at": "Γ", "distance_to_the_next_conduction_band_eV": 0.95, "hole_mass_mₑ": 4.1, "hole_masses_by_direction_mₑ": {"in the ab plane": 4.8, "along c": 3.1}, "hole_density_of_states_mass_mₑ": 10, "effective_density_of_valence_states_at_300_K_per_cm3": 8e+20, "valence_top_at": "zone-boundary point k = (0.5, 0, 0.5)", "distance_to_the_next_valence_band_eV": 0.08}, "structure": {"cell": {"a": 5.479, "c": 26.031}, "sites": [["Sr", "3a", 0, 0, 0], ["In", "6c", 0, 0, 0.4248], ["As", "6c", 0, 0, 0.2395], ["O", "3b", 0, 0, 0.5], ["O", "18f", 0.0412, 0.3936, 0.94]], "relaxed_in": "r²SCAN", "starting_structure": "a guess, made by putting other elements into a known structure and scaling its cell"}, "ground_state": {"method": "r²SCAN", "program": "dft", "energy_above_hull_meV_per_atom": 146, "magnetic_order": "none"}, "notes_on_the_results": {"notes": ["HSE06 puts the valence top at Γ, so the holes' masses may differ from these."]}, "run_times": {"this_property": ["r²SCAN single point with band energies (12 atoms, 49 k-points, bands at 35 k-points): 13 s on 4 vCPUs (AMD EPYC).", "r²SCAN single point with band energies, 4 runs (12 atoms, 49 k-points): from 16 s (bands at 258 k-points) to 23 s (bands at 320 k-points) on 16 vCPUs (AMD EPYC), summing to 78 s.", "BoltzTraP2, band interpolation and Boltzmann transport (12 atoms, 3 bands, 471 irreducible k-points): 5 s on 4 vCPUs (Intel Xeon).", "Together these used 22 vCPU-minutes."]}}